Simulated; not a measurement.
{"material": "P4₂/nmc ZrO₂(100) on Fm-3m KCl(110)", "family": "junctions of semiconductors and insulators", "design": {"substrate": "KCl", "film": "ZrO2 P4_2/nmc", "fit": 1}, "method": "One abrupt interface between two stoichiometric slabs in vacuum, at 0 K, with the film strained to the substrate. Indices are on the axes of each space group's standard setting. Each crystal was relaxed beforehand in r²SCAN+rVV10 in VASP. The learned potential PET-MAD ranked its faces and endings, and with D3 chose the arrangement, and but for magnetic metals and some other magnets set the film's thinning and inner displacements and each slab's far face, which DFT holds as they are. r²SCAN+rVV10 in our DFT code (PAW, 480 eV, dipole correction) relaxed up to 6 Å on each side of the interface, and the same atoms of each slab alone, for up to three pairs of endings. The values are those of the pair with the highest work of separation less the cost of its two cuts, which is the potential's less what the bare slabs gain in DFT. Band edges are those of the unstrained bulk crystals in HSE06, plus any spin–orbit shift from r²SCAN in VASP, lined up by the atoms' potentials in each slab's middle, and followed to the interface along any field there.", "check_against_measurements": {"summary": "The valence offsets were compared with published measurements on 103 pairs, whatever face was measured, and the conduction offsets on 40, many of them derived from measured gaps. They were 0.91 and 0.93 eV off (root mean square). Half of the valence offsets were within 0.38 eV, but 19 missed by over 1 eV, and the worst by 3.9 eV. Sorted afterwards, those with a face that is said to be made neutral by a partly filled plane, or with a warning of a field, did no better than predicting no change, and those with a gap of over 6 eV were about 1.2 eV off. The work and the dipole are unchecked. About a fifth of the library was added after this comparison: most of its magnets, ordered alloys and semimetals, every crystal of over 24 atoms, and those with Pr, Nd or a noble gas.", "properties": {"valence offset": {"bar": "missed, with a mean error in a change of 0.92 eV, against a bar of 0.35 and 1.76 for predicting no change", "least_change_taken_as_resolved": "0.95 eV"}, "conduction offset": {"bar": "missed, with a mean error in a change of 0.70 eV, against a bar of 0.35 and 1.42 for predicting no change", "least_change_taken_as_resolved": "0.95 eV"}}}, "known_limit": "Our DFT code often warns that a k-mesh, which is shifted off Γ, lacks the crystal's symmetry. For 107 bulk crystals with that warning, the HSE06 gaps were within 0.1 eV of VASP's. Its effect on the slabs is untested.", "warnings": ["Nothing tests how far the two crystals would react in time, or whether this interface could be grown. Other faces, endings or oxygen contents can give very different values."], "substrate": {"formula": "KCl", "space_group": "Fm-3m", "lattice_lengths_A": [6.24, 6.24, 6.24], "face": "(110)", "cells_in_the_ending": 1, "outer_planes_before_relaxing": "KCl, KCl at 2.2 Å", "on_the_relaxed_bare_face": "each element's outermost atom lies at a depth of 0.0 Å for Cl and 0.1 Å for K", "hse06_gap_eV": 6.59, "r2scan_rvv10_gap_without_spin_orbit_coupling_eV": 5.81, "spin_orbit_coupling_included": false, "bare_ionisation_energy_eV": 7.14, "bare_electron_affinity_eV": 0.55}, "film": {"formula": "ZrO2", "space_group": "P4_2/nmc", "lattice_lengths_A": [3.596, 3.596, 5.201], "face": "(100)", "cells_in_the_ending": 1, "outer_planes_before_relaxing": "ZrO₂, ZrO₂ at 1.8 Å", "on_the_relaxed_bare_face": "each element's outermost atom lies at a depth of 0.0 Å for O and 0.3 Å for Zr", "note": "The lattice lengths are the unstrained crystal's, and the bare levels the strained film's.", "hse06_gap_eV": 5.69, "r2scan_rvv10_gap_without_spin_orbit_coupling_eV": 4.58, "spin_orbit_coupling_included": true, "bare_ionisation_energy_eV": 6.94, "bare_electron_affinity_eV": 1.25}, "fit": "3 cells of ZrO₂(100) on 2 of KCl(110), with [011] along [001], in 55.1 Å² and 135 atoms; the film is strained by +0.2% and −2.0% in the plane and +0.4% along its normal", "values": {"valence_offset_eV": 0.88, "conduction_offset_eV": -0.02, "work_of_separation_J_per_m2": 0.83, "shortest_distance_across_A": 2.54, "interface_dipole_eV": 0.68, "alignment": "between types I and II, as the two conduction edges are nearly level"}, "standard_errors": {}, "definitions": {"valence_offset_eV": "The film's valence edge less the substrate's.", "conduction_offset_eV": "The film's conduction edge less the substrate's.", "work_of_separation_J_per_m2": "The energy to part the interface into two relaxed slabs, with the film still strained.", "shortest_distance_across_A": "The shortest distance between an atom of the substrate and one of the film.", "interface_dipole_eV": "How far joining raises the film's levels against the substrate's, from where a common vacuum level puts them."}, "search": ["the learned potential PET-MAD, with D3's dispersion, relaxed 32 placings, and has a work of separation of 0.89 J/m² for this one", "KCl ends, before relaxing and in one cell of its face, in KCl, KCl at 2.2 Å", "ZrO₂ ends, before relaxing and in one cell of its face, in ZrO₂, ZrO₂ at 1.8 Å"], "other_endings": [], "bonding": "shortest distance across 2.54 Å (O–K, the film's atom first); contacts within 1.17 times their covalent radii and 0.7 Å of both atoms' shortest: O–K 7.3 per nm² at 2.54–2.74 Å, Zr–Cl 3.6 per nm² at 2.67 Å", "structure": {"cell_A": [[0.0, 6.24, 0.0], [-8.825, 0.0, 0.0], [0.0, 0.0, 51.2]], "symbols": "K Cl K Cl K Cl K Cl K Cl K Cl K Cl K Cl K Cl K Cl K Cl K Cl K Cl K Cl K Cl K Cl K Cl K Cl Zr O O Zr O O Zr O O Zr O O Zr O O Zr O O Zr O O Zr O O Zr O O Zr O O Zr O O Zr O O Zr O O Zr O O Zr O O Zr O O Zr O O Zr O O Zr O O Zr O O Zr O O Zr O O Zr O O Zr O O Zr O O Zr O O Zr O O Zr O O Zr O O Zr O O Zr O O Zr O O Zr O O", "substrate_atoms": 36, "positions_from_the_learned_potential_A": [[-4.42, 6.24, 6.65], [-4.4, 3.12, 6.6], [-2.2, 3.12, 8.73], [-2.21, 0.0, 8.74], [-4.41, 0.0, 10.97], [-4.41, 3.12, 10.97], [-2.21, 3.12, 13.18], [-2.21, 0.0, 13.18], [-4.41, 0.0, 15.38], [-4.41, 3.12, 15.38], [-2.21, 3.12, 17.59], [-2.21, 0.0, 17.59], [-4.27, 0.08, 19.83], [-4.24, 3.2, 19.84], [-2.21, 3.13, 22.38], [-2.21, 0.01, 22.43], [-4.98, 5.32, 24.11], [-4.92, 2.25, 23.96], [-0.0, 6.24, 6.65], [-8.82, 3.12, 6.6], [-6.61, 3.12, 8.73], [-6.62, 0.0, 8.74], [0.0, 0.0, 10.97], [0.0, 3.12, 10.97], [-6.62, 3.12, 13.18], [-6.62, 0.0, 13.18], [0.0, 0.0, 15.38], [0.0, 3.12, 15.38], [-6.62, 3.12, 17.59], [-6.62, 0.0, 17.59], [-0.14, 6.18, 19.83], [-0.17, 3.05, 19.85], [-6.62, 3.14, 21.61], [-6.62, 0.02, 21.67], [-8.25, 0.97, 24.12], [-8.32, 4.04, 23.96], [-8.19, 4.06, 44.28], [-1.48, 4.18, 44.6], [-0.08, 6.16, 44.55], [-2.28, 3.05, 42.97], [-0.13, 2.97, 42.73], [-7.47, 5.07, 42.71], [-8.0, 4.32, 40.8], [-1.2, 4.58, 40.8], [-8.56, 0.41, 40.93], [-2.09, 3.32, 39.09], [-0.02, 3.13, 39.09], [-7.37, 5.21, 39.09], [-7.97, 4.36, 37.29], [-1.22, 4.54, 37.29], [-8.58, 0.38, 37.29], [-2.09, 3.32, 35.48], [-0.02, 3.13, 35.48], [-7.37, 5.21, 35.48], [-7.97, 4.36, 33.68], [-1.22, 4.54, 33.68], [-8.58, 0.38, 33.68], [-2.09, 3.32, 31.87], [-0.02, 3.13, 31.87], [-7.37, 5.21, 31.87], [-7.98, 4.35, 30.14], [-1.2, 4.56, 30.12], [-8.51, 0.38, 30.06], [-2.21, 3.15, 28.09], [-0.08, 3.02, 28.2], [-7.45, 5.13, 28.23], [-8.15, 4.12, 26.61], [-1.46, 4.31, 26.45], [-0.05, 0.09, 26.44], [-2.31, 6.14, 44.28], [-4.42, 0.02, 44.6], [-3.02, 2.0, 44.55], [-5.22, 5.13, 42.97], [-3.07, 5.05, 42.73], [-1.59, 0.91, 42.71], [-2.12, 0.16, 40.8], [-4.14, 0.42, 40.8], [-2.67, 2.49, 40.93], [-5.03, 5.4, 39.09], [-2.96, 5.21, 39.09], [-1.49, 1.05, 39.09], [-2.09, 0.2, 37.29], [-4.16, 0.38, 37.29], [-2.69, 2.46, 37.29], [-5.03, 5.4, 35.48], [-2.96, 5.21, 35.48], [-1.49, 1.05, 35.48], [-2.09, 0.2, 33.68], [-4.16, 0.38, 33.68], [-2.69, 2.46, 33.68], [-5.03, 5.4, 31.87], [-2.96, 5.21, 31.87], [-1.49, 1.05, 31.87], [-2.13, 0.15, 30.17], [-4.15, 0.43, 30.18], [-2.71, 2.51, 30.06], [-5.19, 5.21, 28.03], [-3.05, 5.15, 28.31], [-1.51, 0.98, 28.36], [-2.23, 0.01, 26.77], [-4.32, 0.09, 26.38], [-2.87, 2.08, 26.49], [-5.25, 1.98, 44.28], [-7.36, 2.1, 44.6], [-5.96, 4.08, 44.55], [-8.17, 0.97, 42.97], [-6.01, 0.89, 42.73], [-4.53, 2.99, 42.71], [-5.06, 2.24, 40.8], [-7.08, 2.5, 40.8], [-5.61, 4.57, 40.93], [-7.98, 1.24, 39.09], [-5.9, 1.05, 39.09], [-4.43, 3.13, 39.09], [-5.03, 2.28, 37.29], [-7.11, 2.46, 37.29], [-5.63, 4.54, 37.29], [-7.98, 1.24, 35.48], [-5.9, 1.05, 35.48], [-4.43, 3.13, 35.48], [-5.03, 2.28, 33.68], [-7.11, 2.46, 33.68], [-5.63, 4.54, 33.68], [-7.98, 1.24, 31.87], [-5.9, 1.05, 31.87], [-4.43, 3.13, 31.87], [-5.05, 2.26, 30.14], [-7.09, 2.49, 30.09], [-5.63, 4.58, 30.04], [-8.08, 1.05, 28.08], [-5.94, 0.95, 28.22], [-4.49, 3.07, 28.24], [-5.15, 2.08, 26.61], [-7.27, 2.17, 26.4], [-5.9, 4.22, 26.4]], "relaxed_positions_A": [[-4.42, 6.24, 6.65], [-4.4, 3.12, 6.6], [-2.2, 3.12, 8.73], [-2.21, 0.0, 8.74], [-4.41, 0.0, 10.97], [-4.41, 3.12, 10.97], [-2.21, 3.12, 13.18], [-2.21, 0.0, 13.18], [-4.41, 0.0, 15.38], [-4.41, 3.12, 15.38], [-2.21, 3.12, 17.59], [-2.21, 0.0, 17.59], [-4.26, 0.08, 19.84], [-4.25, 3.2, 19.83], [-2.21, 3.13, 22.38], [-2.21, 0.01, 22.38], [-4.99, 5.32, 24.12], [-4.91, 2.24, 23.96], [-0.0, 6.24, 6.65], [-8.82, 3.12, 6.6], [-6.61, 3.12, 8.73], [-6.62, 0.0, 8.74], [0.0, 0.0, 10.97], [0.0, 3.12, 10.97], [-6.62, 3.12, 13.18], [-6.62, 0.0, 13.18], [0.0, 0.0, 15.38], [0.0, 3.12, 15.38], [-6.62, 3.12, 17.59], [-6.62, 0.0, 17.59], [-0.15, 6.17, 19.85], [-0.16, 3.05, 19.83], [-6.62, 3.14, 21.62], [-6.62, 0.02, 21.66], [-8.25, 0.96, 24.13], [-8.33, 4.04, 23.96], [-8.19, 4.06, 44.29], [-1.48, 4.18, 44.61], [-0.08, 6.17, 44.55], [-2.28, 3.05, 42.97], [-0.13, 2.97, 42.74], [-7.47, 5.07, 42.72], [-8.0, 4.33, 40.8], [-1.2, 4.58, 40.81], [-8.55, 0.42, 40.94], [-2.09, 3.32, 39.1], [-0.01, 3.14, 39.1], [-7.37, 5.22, 39.1], [-7.97, 4.36, 37.29], [-1.22, 4.55, 37.29], [-8.57, 0.38, 37.29], [-2.09, 3.32, 35.49], [-0.01, 3.14, 35.49], [-7.37, 5.22, 35.49], [-7.97, 4.36, 33.68], [-1.22, 4.55, 33.68], [-8.57, 0.38, 33.68], [-2.09, 3.32, 31.88], [-0.01, 3.14, 31.88], [-7.37, 5.22, 31.88], [-7.98, 4.34, 30.14], [-1.2, 4.56, 30.12], [-8.52, 0.38, 30.06], [-2.21, 3.15, 28.09], [-0.07, 3.04, 28.22], [-7.43, 5.14, 28.23], [-8.15, 4.12, 26.62], [-1.46, 4.3, 26.46], [-0.04, 0.07, 26.43], [-2.3, 6.14, 44.29], [-4.42, 0.02, 44.61], [-3.02, 2.01, 44.55], [-5.22, 5.13, 42.97], [-3.07, 5.05, 42.74], [-1.58, 0.91, 42.72], [-2.11, 0.17, 40.8], [-4.14, 0.42, 40.81], [-2.67, 2.5, 40.94], [-5.03, 5.4, 39.1], [-2.96, 5.22, 39.1], [-1.48, 1.05, 39.1], [-2.09, 0.2, 37.29], [-4.16, 0.38, 37.29], [-2.69, 2.46, 37.29], [-5.03, 5.4, 35.49], [-2.96, 5.22, 35.49], [-1.48, 1.05, 35.49], [-2.09, 0.2, 33.68], [-4.16, 0.38, 33.68], [-2.69, 2.46, 33.68], [-5.03, 5.4, 31.88], [-2.96, 5.22, 31.88], [-1.48, 1.05, 31.88], [-2.12, 0.16, 30.17], [-4.15, 0.42, 30.18], [-2.71, 2.5, 30.06], [-5.19, 5.21, 28.04], [-3.04, 5.16, 28.32], [-1.5, 0.99, 28.34], [-2.23, 0.01, 26.76], [-4.34, 0.08, 26.38], [-2.88, 2.08, 26.5], [-5.24, 1.98, 44.29], [-7.36, 2.1, 44.61], [-5.96, 4.09, 44.55], [-8.16, 0.97, 42.97], [-6.01, 0.89, 42.74], [-4.53, 2.99, 42.72], [-5.06, 2.25, 40.8], [-7.08, 2.5, 40.81], [-5.61, 4.58, 40.94], [-7.97, 1.24, 39.1], [-5.9, 1.06, 39.1], [-4.43, 3.13, 39.1], [-5.03, 2.28, 37.29], [-7.1, 2.46, 37.29], [-5.63, 4.54, 37.29], [-7.97, 1.24, 35.49], [-5.9, 1.06, 35.49], [-4.43, 3.13, 35.49], [-5.03, 2.28, 33.68], [-7.1, 2.46, 33.68], [-5.63, 4.54, 33.68], [-7.97, 1.24, 31.88], [-5.9, 1.06, 31.88], [-4.43, 3.13, 31.88], [-5.05, 2.26, 30.14], [-7.09, 2.48, 30.1], [-5.63, 4.58, 30.04], [-8.08, 1.05, 28.08], [-5.93, 0.96, 28.23], [-4.48, 3.09, 28.24], [-5.15, 2.09, 26.62], [-7.28, 2.16, 26.4], [-5.91, 4.22, 26.4]], "largest_force_eV_per_A": 0.046}, "run_times": ["structure search with the learned potential PET-MAD and D3 (135 atoms): 352 s on 16 vCPUs (AMD EPYC).", "r²SCAN+rVV10 potentials and edges of a bulk crystal in our DFT code, 2 runs (2 to 6 atoms): 4 to 8 s each on 16 vCPUs (AMD EPYC).", "HSE06 band edges of a bulk crystal in our DFT code, 2 runs (2 to 6 atoms): 6 to 7 s each on 16 vCPUs (AMD EPYC).", "r²SCAN+rVV10 relaxation of a slab in our DFT code, 3 runs (36 to 135 atoms): 28 to 219 s each on 16 vCPUs (Intel Xeon).", "r²SCAN+rVV10 single point of a slab in our DFT code, 3 runs (36 to 135 atoms): 34 to 166 s each on 16 vCPUs (Intel Xeon)."]}